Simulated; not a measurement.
{"material": "Fm-3m NiSi₂(111) on P6₃/mmc InGaO₃(0001)", "family": "metals on semiconductors and insulators", "design": {"substrate": "InGaO3", "film": "NiSi2", "fit": 1}, "method": "One abrupt interface between two stoichiometric slabs in vacuum, at 0 K, with the film strained to the substrate. Each crystal was relaxed beforehand in r²SCAN+rVV10 in VASP. The learned potential PET-MAD ranked its faces and endings, and with D3 chose the arrangement, and but for a ferromagnet set the film's thinning and inner displacements and each slab's far face, which DFT holds as they are. r²SCAN+rVV10 in our DFT code (PAW, 480 eV, dipole correction) relaxed up to 6 Å on each side of the interface, and the same atoms of each slab alone, for up to three pairs of endings. The values are those of the pair with the highest work of separation less what its two cuts cost in the potential. Band edges are those of the unstrained bulk crystals in HSE06, plus any spin–orbit shift from r²SCAN in VASP, lined up by the atoms' potentials in each slab's middle, and followed to the interface along any field there.", "check_against_measurements": {"summary": "The barriers were compared with published measurements on 249 pairs, whatever face was measured and with a pair's two barriers related by its measured gap, and were 0.45 eV off for electrons and 0.53 for holes (root mean square), with the largest misses on wide gaps. Their differences between two substrates under one metal beat predicting none, though for electrons only narrowly without the gaps of over 5 eV, but those between two metals on one substrate didn't: they were 0.44 eV off against 0.38, though 70% of those measured at 0.2 eV or more had the right sign. The works were compared with those of 62 pairs, mostly from liquid drops on ceramics or glass and then raised by 28% (the median by which the solid metals' calculated surface energies exceed their liquids' measured surface tensions), and were 0.76 J/m² too high on average, most of all on nitrides, SiC and diamond, and their differences were worse than predicting none (1.04 against 0.54 J/m²). The dipole is unchecked. Where two metals' barriers were calculated to differ by 0.65 eV or more, the measured difference was typically a third of that, so a ranking of metals is the calculation's, and may not hold in real contacts. The 25 electron barriers that were calculated at 0.6 eV or less, with 1.5 eV or more for holes, were 0.5 eV too low on average. About a fifth of the library was added after this comparison: most of its magnets, ordered alloys and semimetals, every crystal of over 24 atoms, and those with Pr, Nd or a noble gas. Eleven electron barriers with those metals, seven of them Cr's, were then 0.77 eV off, or 0.43 without Cr on BN, which was 2.2 eV too low. Three more were stopped unfinished.", "properties": {"electron barrier": {"bar": "missed, with an error in a change of substrate of 0.63 eV, against a bar of 0.40 and 1.31 for predicting no change", "least_change_taken_as_resolved": "0.65 eV"}, "hole barrier": {"bar": "missed, with an error in a change of substrate of 0.80 eV, against a bar of 0.40 and 1.71 for predicting no change", "least_change_taken_as_resolved": "0.8 eV"}}, "failed": {"a barrier's change between two metals on one substrate": "an error of 0.44 eV, against a bar of 0.40 and 0.38 for predicting no change", "work of separation": "an error in a change of 1.04 J/m², against a bar of 0.45 and 0.54 for predicting no change"}}, "known_limit": "Against measurements of liquid metals on crystals with a gap, this method's works of separation did worse than predicting no change. They are those of ideal, clean faces, and can be many times the measured ones, above all on diamond, SiC and nitrides.", "warnings": ["InGaO₃'s bare levels, and so the dipole, are those of its partly filled plane, and may be far from a real surface's.", "Nothing tests whether the two crystals would react, or whether this interface could be grown. Other faces, endings or oxygen contents can give very different values."], "caution": "Some of these results are doubtful; see the notes after them.", "substrate": {"formula": "InGaO3", "space_group": "P6_3/mmc", "lattice_lengths_A": [3.322, 3.322, 12.027], "face": "(0001)", "cells_in_the_ending": 2, "outer_planes_before_relaxing": "GaO, O₂ at 2.0 Å", "hse06_gap_eV": 3.3, "spin_orbit_coupling_included": true, "bare_ionisation_energy_eV": 8.01, "bare_electron_affinity_eV": 4.71}, "film": {"formula": "NiSi2", "space_group": "Fm-3m", "lattice_lengths_A": [5.375, 5.375, 5.375], "face": "(111)", "cells_in_the_ending": 1, "outer_planes_before_relaxing": "Si, Ni at 0.8 Å, Si at 1.6 Å", "bare_work_function_eV": 4.71}, "fit": "3 cells of NiSi₂(111) on 4 of InGaO₃(0001), with [11-2] along [11-20], in 38.2 Å² and 96 atoms; the film is strained by +0.9% and +0.9% in the plane and −0.5% along its normal", "values": {"electron_barrier_eV": -0.31, "hole_barrier_eV": 3.61, "work_of_separation_J_per_m2": 1.71, "shortest_distance_across_A": 1.67, "interface_dipole_eV": 0.31}, "standard_errors": {"electron_barrier_eV": 0.31, "hole_barrier_eV": 0.31}, "definitions": {"electron_barrier_eV": "The substrate's conduction edge less the Fermi level.", "hole_barrier_eV": "The Fermi level less the substrate's valence edge.", "work_of_separation_J_per_m2": "The energy to part the interface into two relaxed slabs, with the film still strained.", "shortest_distance_across_A": "The shortest distance between an atom of the substrate and one of the film.", "interface_dipole_eV": "How far joining raises the film's levels against the substrate's, from where a common vacuum level puts them.", "standard_errors": "Rough allowances for tied endings, a field in a slab or charge in r²SCAN's bands. They aren't statistical, and leave out the method's own error."}, "search": ["the learned potential PET-MAD, with D3's dispersion, relaxed 32 placings, and has a work of separation of 1.89 J/m² for this one", "InGaO₃(0001) is made neutral by a partly filled outer plane, and ends, before relaxing and in 2 cells of its face, in GaO, O₂ at 2.0 Å", "NiSi₂ ends, before relaxing and in one cell of its face, in Si, Ni at 0.8 Å, Si at 1.6 Å"], "other_endings": [], "bonding": "shortest distance across 1.67 Å (Si–O, the film's atom first); contacts within 1.17 times their covalent radii and 0.7 Å of both atoms' shortest: Si–O 5.2 per nm² at 1.67–1.71 Å, Ni–Ga 2.6 per nm² at 2.59 Å, Si–Ga 2.6 per nm² at 2.63 Å", "structure": {"cell_A": [[-6.643, 0.0, 0.0], [3.322, -5.753, 0.0], [0.0, 0.0, 44.8]], "symbols": "Ga O O O In In O O Ga O Ga O O O In In O O Ga O Ga O O O In In O O O Ga Ga O O O In In O O Ga O Ga O O O In In O O Ga O Ga O O O In In O O O Ga Si Ni Si Si Ni Si Si Ni Si Si Ni Si Si Ni Si Si Ni Si Si Ni Si Si Ni Si Si Ni Si Si Ni Si Si Ni Si Si Ni Si", "substrate_atoms": 60, "positions_from_the_learned_potential_A": [[-1.29, -4.58, 7.57], [-2.06, -3.11, 6.87], [-0.04, -1.94, 9.44], [-1.62, -4.77, 9.35], [1.62, -2.9, 10.39], [-1.63, -2.86, 10.55], [-1.67, -0.96, 11.56], [-3.31, -3.83, 11.48], [-1.66, -0.96, 13.47], [1.66, -2.88, 13.47], [-3.32, -3.84, 13.47], [-1.66, -2.88, 13.47], [-1.66, -0.96, 15.43], [-3.32, -3.84, 15.43], [1.66, -2.88, 16.48], [-1.66, -2.88, 16.48], [-0.0, -1.92, 17.53], [-1.66, -4.79, 17.53], [-0.0, -1.92, 19.49], [1.66, -2.88, 19.49], [-1.66, -4.79, 19.49], [-1.66, -2.88, 19.49], [-0.05, -1.9, 21.47], [-1.67, -4.83, 21.46], [1.62, -2.88, 22.42], [-1.67, -2.93, 22.57], [-1.58, -0.53, 23.79], [-3.43, -3.88, 23.58], [1.37, -3.33, 25.69], [2.25, -4.84, 24.91], [-2.95, -1.71, 7.57], [-3.72, -0.23, 6.87], [1.62, -4.82, 9.44], [-3.28, -1.89, 9.35], [-0.04, -0.02, 10.39], [0.03, -5.73, 10.55], [-0.01, -3.84, 11.56], [-4.97, -0.95, 11.48], [-0.0, -3.84, 13.47], [0.0, 0.0, 13.47], [-4.98, -0.96, 13.47], [-3.32, 0.0, 13.47], [-0.0, -3.84, 15.43], [-4.98, -0.96, 15.43], [0.0, 0.0, 16.48], [-3.32, 0.0, 16.48], [1.66, -4.79, 17.53], [-3.32, -1.92, 17.53], [1.66, -4.79, 19.49], [0.0, 0.0, 19.49], [-3.32, -1.92, 19.49], [-3.32, 0.0, 19.49], [1.65, -4.79, 21.41], [-3.25, -1.91, 21.55], [3.32, -5.75, 22.34], [0.01, -5.72, 22.53], [-0.03, -3.82, 23.48], [-4.9, -1.06, 23.66], [-2.85, -5.58, 25.75], [-4.75, -1.35, 25.5], [-0.48, -1.43, 37.93], [-1.59, -3.35, 37.18], [0.63, -3.35, 36.48], [-1.59, -3.34, 34.89], [0.63, -3.34, 34.11], [-0.48, -1.43, 33.38], [0.62, -3.35, 31.8], [-0.49, -1.44, 31.08], [-1.58, -3.34, 30.26], [-0.49, -1.43, 28.72], [-1.57, -3.31, 27.97], [0.7, -3.38, 27.26], [-3.8, -3.34, 37.93], [1.73, -5.26, 37.18], [-2.7, -5.26, 36.48], [1.73, -5.26, 34.89], [-2.7, -5.26, 34.11], [-3.8, -3.34, 33.38], [-2.7, -5.26, 31.8], [-3.79, -3.34, 31.05], [1.73, -5.27, 30.35], [-3.79, -3.3, 28.7], [1.71, -5.27, 28.11], [-2.73, -5.24, 27.38], [-0.48, -5.26, 37.93], [-4.91, -1.43, 37.18], [-2.7, -1.43, 36.48], [-4.91, -1.42, 34.89], [-2.7, -1.43, 34.11], [-0.48, -5.26, 33.38], [-2.7, -1.42, 31.8], [-0.5, -5.25, 31.07], [-4.92, -1.42, 30.35], [-0.48, -5.27, 28.7], [-4.93, -1.41, 28.08], [-2.71, -1.37, 27.08]], "relaxed_positions_A": [[-1.29, -4.58, 7.57], [-2.06, -3.11, 6.87], [-0.04, -1.94, 9.44], [-1.62, -4.77, 9.35], [1.62, -2.9, 10.39], [-1.63, -2.86, 10.55], [-1.67, -0.96, 11.56], [-3.31, -3.83, 11.48], [-1.66, -0.96, 13.47], [1.66, -2.88, 13.47], [-3.32, -3.84, 13.47], [-1.66, -2.88, 13.47], [-1.66, -0.96, 15.43], [-3.32, -3.84, 15.43], [1.66, -2.88, 16.48], [-1.66, -2.88, 16.48], [0.0, -1.92, 17.53], [-1.66, -4.79, 17.53], [0.0, -1.92, 19.49], [1.66, -2.88, 19.49], [-1.66, -4.79, 19.49], [-1.66, -2.88, 19.49], [-0.05, -1.91, 21.46], [-1.67, -4.81, 21.45], [1.62, -2.89, 22.43], [-1.68, -2.92, 22.63], [-1.58, -0.55, 23.78], [-3.45, -3.9, 23.58], [1.38, -3.32, 25.69], [2.23, -4.87, 24.94], [-2.95, -1.71, 7.57], [-3.72, -0.23, 6.87], [1.62, -4.82, 9.44], [-3.28, -1.89, 9.35], [-0.04, -0.02, 10.39], [0.03, -5.73, 10.55], [-0.01, -3.84, 11.56], [-4.97, -0.95, 11.48], [0.0, -3.84, 13.47], [0.0, 0.0, 13.47], [-4.98, -0.96, 13.47], [-3.32, 0.0, 13.47], [0.0, -3.84, 15.43], [-4.98, -0.96, 15.43], [0.0, 0.0, 16.48], [-3.32, 0.0, 16.48], [1.66, -4.79, 17.53], [-3.32, -1.92, 17.53], [1.66, -4.79, 19.49], [0.0, 0.0, 19.49], [-3.32, -1.92, 19.49], [-3.32, 0.0, 19.49], [1.66, -4.8, 21.4], [-3.26, -1.92, 21.53], [3.33, -5.76, 22.36], [0.01, -5.73, 22.52], [-0.02, -3.83, 23.48], [-4.91, -1.06, 23.64], [-2.83, -5.58, 25.75], [-4.74, -1.33, 25.49], [-0.47, -1.4, 37.93], [-1.58, -3.32, 37.19], [0.64, -3.32, 36.48], [-1.58, -3.32, 34.9], [0.64, -3.32, 34.12], [-0.47, -1.4, 33.38], [0.64, -3.33, 31.8], [-0.47, -1.41, 31.08], [-1.58, -3.31, 30.26], [-0.49, -1.42, 28.7], [-1.57, -3.31, 27.98], [0.69, -3.36, 27.25], [-3.79, -3.32, 37.93], [1.74, -5.24, 37.19], [-2.69, -5.24, 36.48], [1.74, -5.23, 34.9], [-2.69, -5.24, 34.12], [-3.79, -3.32, 33.38], [-2.69, -5.24, 31.81], [-3.79, -3.33, 31.04], [1.73, -5.26, 30.33], [-3.79, -3.31, 28.67], [1.71, -5.27, 28.08], [-2.72, -5.24, 27.38], [-0.47, -5.23, 37.93], [-4.9, -1.4, 37.19], [-2.69, -1.4, 36.48], [-4.9, -1.4, 34.9], [-2.69, -1.4, 34.12], [-0.47, -5.24, 33.38], [-2.69, -1.4, 31.8], [-0.49, -5.23, 31.06], [-4.9, -1.4, 30.33], [-0.48, -5.25, 28.68], [-4.92, -1.4, 28.07], [-2.69, -1.38, 27.13]], "largest_force_eV_per_A": 0.013}, "notes_on_the_results": {"warnings": ["The Fermi level has reached r²SCAN's own conduction band, whose carriers hold it back, so the barriers are less sure. The edges are read just behind the relaxed atoms.", "A negative barrier's size isn't reliable, since the edges were corrected after the charge had settled, and the k-mesh misses the band's extremum. It means that there is little or no barrier, and that the other is about the gap.", "The interface has rearranged, moving an atom of Ga in InGaO₃ by 1.6 Å. The work includes that, and another search could end elsewhere."]}, "run_times": ["structure search with the learned potential PET-MAD and D3 (96 atoms): 318 s on 16 vCPUs (AMD EPYC).", "r²SCAN+rVV10 potentials and edges of a bulk crystal in our DFT code (10 atoms): 6 s on 16 vCPUs (AMD EPYC).", "HSE06 band edges of a bulk crystal in our DFT code (10 atoms): 8 s on 16 vCPUs (AMD EPYC).", "r²SCAN+rVV10 relaxation of a slab in our DFT code, 3 runs (36 to 96 atoms): 57 to 248 s each on 16 vCPUs (AMD EPYC, Intel Xeon).", "r²SCAN+rVV10 single point of a slab in our DFT code, 3 runs (36 to 96 atoms): 20 to 190 s each on 16 vCPUs (AMD EPYC, Intel Xeon)."]}